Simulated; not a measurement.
{"material": "amorphous La₆₂Si₂₀Al₁₈ oxide", "family": "silicate, aluminate and oxynitride glasses", "design": {"Al": 18, "Mg": 0, "Sr": 0, "La": 62, "Y": 0, "Sc": 0, "Ta": 0, "Ti": 0, "nitrogen": 0}, "nominal_atomic_percent": {"La": 23.85, "Si": 7.69, "Al": 6.92, "O": 61.54}, "method": "One small cell of this glass, which a learned potential quenched from the melt. r²SCAN in the DFT code relaxed the atoms without spin, in a cell whose volume the potential had set, and HSE06 was run on the result. A gap lies between a cell's highest filled and lowest empty levels at Γ, so tail and defect states count. The formation energy is from the elements' crystals and O₂ and N₂ molecules, with no correction. The quench is many orders of magnitude faster than any real melt's, and the glass has no hydrogen or pores, so a deposited film may be denser or lighter. This composition may crystallise or unmix when it is really melted.", "check_against_measurements": "None of these values has been checked against measurements.", "atoms_in_the_cell": {"Al": 5, "La": 19, "O": 48, "Si": 6}, "shows_crystalline_order": false, "formation_energy_ev_per_atom": -3.476, "r2scan_gap_ev": 4.166, "hse06_gap_ev": 5.238, "relaxation": {"converged": true, "steps": 6, "energy_change_ev": -0.109, "largest_force_left_ev_per_angstrom": 0.039}, "structure_from_the_learned_potential": {"cubic_cell_side_angstrom": 10.618, "positions_angstrom": {"Al": [[6.016, 7.614, 1.336], [7.417, 3.935, 9.654], [9.598, 6.236, 10.089], [9.393, 1.746, 8.761], [8.628, 8.797, 0.915]], "La": [[7.349, 1.442, 1.474], [7.689, 8.831, 4.488], [8.746, 1.687, 5.207], [4.534, 4.377, 0.633], [7.645, 9.409, 8.445], [3.475, 2.053, 4.018], [0.794, 7.127, 2.916], [4.19, 5.782, 4.114], [5.432, 6.363, 8.178], [7.971, 5.242, 2.626], [8.756, 5.781, 6.321], [1.531, 2.168, 7.555], [1.861, 6.571, 7.177], [0.684, 9.26, 9.38], [4.209, 9.487, 10.188], [3.677, 9.623, 6.43], [0.116, 0.338, 2.758], [0.552, 3.556, 0.843], [5.777, 1.897, 7.512]], "O": [[6.696, 5.41, 4.764], [9.178, 6.998, 4.345], [7.772, 2.255, 9.219], [3.957, 6.359, 6.438], [10.118, 9.978, 5.011], [5.819, 7.644, 10.194], [9.534, 0.034, 9.03], [9.73, 4.161, 4.49], [2.321, 0.403, 10.022], [2.188, 8.06, 0.344], [5.582, 6.077, 2.037], [4.505, 1.26, 0.704], [3.644, 1.326, 6.555], [5.343, 10.23, 8.314], [10.238, 9.098, 1.609], [1.584, 8.315, 5.429], [9.78, 5.635, 1.137], [7.08, 3.861, 0.776], [2.745, 3.004, 10.307], [3.061, 7.688, 3.184], [0.625, 4.571, 6.633], [9.082, 7.912, 10.048], [1.32, 2.66, 4.916], [7.401, 3.453, 6.327], [4.979, 8.963, 1.905], [3.357, 10.298, 3.751], [2.902, 8.483, 8.268], [0.068, 2.641, 9.514], [4.947, 3.473, 5.418], [1.268, 10.394, 7.017], [2.003, 1.624, 1.795], [7.284, 7.468, 7.038], [1.583, 5.324, 4.317], [8.182, 0.128, 3.28], [9.635, 2.075, 1.842], [7.641, 7.809, 2.01], [5.807, 4.178, 8.942], [5.184, 8.572, 4.509], [7.281, 0.345, 6.402], [7.557, 10.056, 0.328], [3.957, 3.838, 2.759], [8.547, 5.201, 9.115], [3.342, 5.952, 9.567], [0.728, 6.353, 9.553], [2.008, 5.584, 1.217], [10.336, 8.242, 7.217], [7.031, 2.99, 3.724], [9.905, 1.972, 7.097]], "Si": [[0.446, 9.267, 6.139], [0.658, 4.166, 5.02], [2.124, 6.506, 10.499], [2.925, 1.552, 0.418], [6.473, 3.806, 5.025], [4.111, 8.927, 3.307]]}}, "structure_relaxed_by_dft": {"cubic_cell_side_angstrom": 10.618, "positions_angstrom": {"Al": [[6.027, 7.626, 1.295], [7.428, 3.952, 9.674], [9.615, 6.257, 10.135], [9.361, 1.745, 8.787], [8.649, 8.807, 0.954]], "La": [[7.324, 1.43, 1.519], [7.694, 8.844, 4.52], [8.76, 1.704, 5.219], [4.522, 4.364, 0.616], [7.627, 9.404, 8.486], [3.455, 2.082, 4.038], [0.779, 7.12, 2.96], [4.21, 5.812, 4.086], [5.426, 6.371, 8.143], [7.937, 5.249, 2.614], [8.778, 5.8, 6.332], [1.504, 2.14, 7.616], [1.864, 6.547, 7.174], [0.685, 9.239, 9.357], [4.199, 9.484, 10.171], [3.672, 9.651, 6.427], [0.097, 0.363, 2.803], [0.565, 3.557, 0.874], [5.76, 1.918, 7.531]], "O": [[6.681, 5.405, 4.746], [9.209, 6.999, 4.374], [7.745, 2.261, 9.228], [3.94, 6.328, 6.409], [10.058, 9.966, 5.064], [5.867, 7.697, 10.146], [9.537, 0.031, 9.047], [9.723, 4.193, 4.485], [2.286, 0.408, 9.959], [2.208, 8.058, 0.314], [5.564, 6.092, 1.994], [4.468, 1.265, 0.646], [3.615, 1.358, 6.556], [5.336, 10.25, 8.299], [10.24, 9.075, 1.705], [1.543, 8.303, 5.397], [9.803, 5.674, 1.192], [7.089, 3.864, 0.795], [2.712, 2.998, 10.256], [3.06, 7.729, 3.166], [0.686, 4.512, 6.599], [9.122, 7.942, 10.076], [1.227, 2.592, 4.821], [7.408, 3.471, 6.331], [4.998, 8.974, 1.884], [3.491, 10.326, 3.777], [2.918, 8.476, 8.243], [0.026, 2.657, 9.547], [4.959, 3.458, 5.421], [1.261, 10.371, 7.007], [1.97, 1.598, 1.743], [7.293, 7.49, 6.999], [1.605, 5.259, 4.271], [8.167, 0.129, 3.303], [9.617, 2.071, 1.894], [7.646, 7.777, 2.0], [5.821, 4.208, 8.956], [5.213, 8.479, 4.484], [7.271, 0.377, 6.404], [7.572, 10.064, 0.367], [3.985, 3.83, 2.762], [8.558, 5.226, 9.165], [3.343, 5.953, 9.527], [0.731, 6.358, 9.559], [2.062, 5.567, 1.19], [10.344, 8.211, 7.229], [7.034, 2.98, 3.736], [9.91, 1.967, 7.132]], "Si": [[0.425, 9.244, 6.141], [0.655, 4.129, 4.988], [2.142, 6.503, 10.485], [2.889, 1.547, 0.364], [6.48, 3.806, 5.028], [4.162, 8.924, 3.302]]}}, "run_times": ["a learned potential's quench at 7 K/ps in LAMMPS, 4 melts to a run, 4 runs (398 to 403 atoms): 3,754 to 3,814 s each on 4 vCPUs (AMD EPYC).", "a learned potential's quench of 6 small cells in LAMMPS (78 atoms): 210 s on 4 vCPUs (AMD EPYC).", "r²SCAN relaxation, 6 runs (78 atoms): 32 to 100 s each on 16 vCPUs (AMD EPYC, Intel Xeon).", "r²SCAN single point, 6 runs (78 atoms): 8 to 29 s each on 16 vCPUs (AMD EPYC, Intel Xeon).", "HSE06 single point, 6 runs (78 atoms): 18 to 83 s each on 16 vCPUs (AMD EPYC, Intel Xeon)."]}